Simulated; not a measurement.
{"material": "perovskite BaZrO₃ with 6 Sn for Zr in 8 formula units, with its cations in a quasi-random order, stress-free", "wanted": "its energy against competing phases", "series": ["perovskite BaMO₃ with 6 Sn for M in 8 formula units, with its cations in a quasi-random order, stress-free: M changes", "perovskite BaZrO₃ with 6 M for Zr in 8 formula units, with its cations in a quasi-random order, stress-free: M changes", "perovskite AZrO₃ with 6 Sn for Zr in 8 formula units, with its cations in a quasi-random order, stress-free: A changes", "perovskite BaZrO₃ with n times 1 Sn for Zr, with its cations in a quasi-random order, stress-free: the share changes"], "method": "Plane-wave PAW DFT in VASP 6.6.1 (a patched build, r10), at 0 K and without spin, in a neutral periodic cell, Ba₈Zr₂Sn₆O₂₄. It has a cutoff of 600 eV, mostly the GW potentials, a correction for Pulay stress, and 8 k-points, moved a quarter of a step off Γ. Its cations' order is the one in that cell whose pair correlations are nearest to a random alloy's. The learned potential PET-MAD searched for distortions from 34 shaken starts, and PBEsol relaxed its lowest minimum. As the cell repeats, its remaining Zr atoms form endless rows of sites under 4 Å apart. Each functional relaxed the atoms and the lattice itself, and went on downhill wherever a vibration at Γ was unstable, alone or with a strain, whose stiffness was taken from the learned potential. So only distortions with this cell's period were tried. Each other phase has its own search and relaxations, in a cell and on a k-mesh of its own. HSE06's energies are for the r²SCAN+rVV10 structures, as PBEsol's on a fine k-mesh plus the hybrid's change from it on a coarse one.", "definitions": "A formula unit is that of the undoped host, BaZrO₃, with its share of any added or missing atoms. Energies have no zero-point or thermal part, and no surfaces. A cell's framework is the bonds of the cations on Zr's sites, up to 1.3 times each one's mean length. The cell counts as its phase while it keeps most of the ideal framework's bonds, gains few others, and keeps roughly its shape, so it may be tilted, distorted, or rebuilt around a dopant. Coordinations are Hoppe's effective ones. Other compounds of these elements, which weren't tried, may lie lower.", "known_errors": ["These energies have no check against measurements for such oxides.", "In four cases, finer k-meshes moved these energies by up to 1.5 meV per formula unit (6% of that difference), and HSE06's by up to 4 meV (1% of that one).", "A doped cell is one arrangement, and not an average over them. So the arrangement, and the cell's shape, can decide the sign of a change, and of a trend with the share.", "The learned potential slightly favours polar forms. Of the first 135 cells that were searched again from another seed, two ended lower, by 1 and 4 meV per formula unit. "], "a_formula_unit_could_split_into": {"perovskite BaZrO₃": 0.25, "perovskite BaSnO₃": 0.75}, "its energy over the compounds into which it could split, in meV per formula unit": {"r²SCAN+rVV10": -53.6, "PBEsol": -61.1, "LDA": -61.9, "HSE06": -48.3, "methods_agree_on_the_sign": "yes"}, "each_phase_in_r²SCAN+rVV10": {"perovskite": {"space_group": "P4/mmm", "a_b_c_A": [4.134, 4.134, 4.151], "volume_per_formula_unit_A3": 70.94, "mean_bond_A_and_coordination": {"Ba": [2.927, 12.0], "Sn": [2.064, 6.0], "Zr": [2.085, 6.0]}, "framework's_bonds": {"ideal": 48, "lost": 0, "new": 0}, "largest_shift_from_an_ideal_site_A": 0.03, "HSE06_gap_eV": 3.75}, "perovskite BaZrO₃": {"space_group": "I4/mcm", "a_b_c_A": [4.192, 4.197, 4.192], "volume_per_formula_unit_A3": 73.77, "mean_bond_A_and_coordination": {"Ba": [2.96, 11.9], "Zr": [2.098, 6.0]}, "framework's_bonds": {"ideal": 24, "lost": 0, "new": 0}, "largest_shift_from_an_ideal_site_A": 0.1, "HSE06_gap_eV": 4.75}, "perovskite BaSnO₃": {"space_group": "Pm-3m", "a_b_c_A": [4.121, 4.121, 4.121], "volume_per_formula_unit_A3": 69.98, "mean_bond_A_and_coordination": {"Ba": [2.914, 12.0], "Sn": [2.06, 6.0]}, "framework's_bonds": {"ideal": 24, "lost": 0, "new": 0}, "largest_shift_from_an_ideal_site_A": 0.0, "HSE06_gap_eV": 2.63}}, "run_times": ["a search with the learned potential PET-MAD, 3 runs (20 to 40 atoms): 70 to 123 s each on 16 vCPUs (AMD EPYC, Intel Xeon).", "PBEsol relaxation in VASP, 2 runs (40 atoms): 222 to 436 s each on 32 vCPUs (AMD EPYC).", "PBEsol forces on displaced atoms in VASP (40 atoms): 2,534 s on 32 vCPUs (AMD EPYC).", "r²SCAN+rVV10 relaxation in VASP (40 atoms): 1,825 s on 32 vCPUs (AMD EPYC).", "PBEsol permittivity and Born charges by perturbation theory in VASP, 2 runs (40 atoms): 2,627 to 2,805 s each on 32 vCPUs (AMD EPYC, Intel Xeon).", "r²SCAN+rVV10 forces on displaced atoms in VASP, 3 runs (40 atoms): 1,086 to 1,806 s each on 32 vCPUs (AMD EPYC, Intel Xeon).", "r²SCAN+rVV10 relaxation under constant forces in VASP (40 atoms): 1,502 s on 32 vCPUs (AMD EPYC).", "r²SCAN+rVV10 levels on a fine mesh in VASP (40 atoms): 964 s on 32 vCPUs (AMD EPYC).", "PBEsol relaxation under constant forces in VASP (40 atoms): 489 s on 32 vCPUs (AMD EPYC).", "PBEsol levels on a fine mesh in VASP, 2 runs (40 atoms): 599 to 626 s each on 32 vCPUs (AMD EPYC).", "LDA relaxation in VASP (40 atoms): 584 s on 32 vCPUs (AMD EPYC).", "LDA forces on displaced atoms in VASP, 2 runs (40 atoms): 240 to 583 s each on 32 vCPUs (Intel Xeon).", "LDA permittivity and Born charges by perturbation theory in VASP (40 atoms): 7,669 s on 32 vCPUs (Intel Xeon).", "LDA relaxation under constant forces in VASP (40 atoms): 226 s on 32 vCPUs (Intel Xeon).", "LDA levels on a fine mesh in VASP (40 atoms): 449 s on 32 vCPUs (Intel Xeon).", "HSE06 single point in VASP, 3 runs (20 to 40 atoms): 317 to 1,364 s each on 32 vCPUs (AMD EPYC, Intel Xeon).", "dielectric-dependent hybrid single point in VASP (40 atoms): 1,099 s on 32 vCPUs (AMD EPYC).", "PBEsol relaxation in VASP, 7 runs (20 atoms): 140 to 1,376 s each on 16 vCPUs (AMD EPYC, Intel Xeon).", "PBEsol forces on displaced atoms in VASP, 3 runs (20 atoms): 578 to 1,087 s each on 16 vCPUs (AMD EPYC).", "r²SCAN+rVV10 relaxation in VASP, 3 runs (20 atoms): 866 to 1,662 s each on 16 vCPUs (AMD EPYC, Intel Xeon).", "PBEsol permittivity and Born charges by perturbation theory in VASP, 2 runs (20 atoms): 784 to 1,086 s each on 16 vCPUs (AMD EPYC).", "r²SCAN+rVV10 forces on displaced atoms in VASP, 4 runs (20 atoms): 717 to 1,218 s each on 16 vCPUs (AMD EPYC).", "LDA relaxation in VASP, 2 runs (20 atoms): 296 to 349 s each on 16 vCPUs (AMD EPYC).", "LDA forces on displaced atoms in VASP, 2 runs (20 atoms): 438 to 508 s each on 16 vCPUs (AMD EPYC).", "PBEsol levels on a fine mesh in VASP, 2 runs (20 atoms): 127 to 147 s each on 16 vCPUs (Intel Xeon)."]}